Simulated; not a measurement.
{"series": "Adsorption of O3 on Ru(0001)", "what_changes": "how the surface is ended", "about": "These values are gathered from the members' own records, and the series may have further members that aren't given here. A pair of members is compared in the methods that have both. The methods disagree on it if two put it in opposite orders, each by more than any stated margin, and it's otherwise too close to tell if one is within that margin. Signs are counted likewise. A percentage is null where the mean size is within the margin. Agreement between methods doesn't show that they're right.", "quantities": [{"quantity": "adsorption energy, in eV", "methods_and_checks": ["Plane-wave PAW DFT, with one adsorbate in a periodic slab's cell. A learned potential proposed the poses, r²SCAN+rVV10 relaxed the best, and the other functionals took its lowest structure, which they relaxed again on metals and left as it was elsewhere, so another form may be lower in them. Each value is for the lowest structure found in which the adsorbate stays whole, counted from the clean slab and the free adsorbate, and is negative for binding. A member that reacted in every start, or in effect in its lowest structure, is missing. Reactions weren't searched for and no barrier was calculated, so a member with no remark on a lower product may be only metastable too. Members can also differ in their cell, as each one's coverage shows, and unlike surfaces in their slab's thickness and in how fully they're ended."], "members": [{"member": "Ru(0001), with a full layer of H in fcc hollows", "note": "1.0 per nm²; O bonded to the surface's Ru at 2.02 Å; the search also met a lower product of a reaction, at -5.11 eV in r²SCAN+rVV10; its class is unchecked against measurements", "r²SCAN+rVV10": -1.65, "rev-vdW-DF2": -1.37, "vdW-DF2": -1.33}, {"member": "Ru(0001), with a quarter layer of O in hcp hollows (2×2)", "note": "1.0 per nm²; O bonded to the surface's Ru at 1.95 Å; the search also met a lower product of a reaction, at -6.36 eV in r²SCAN+rVV10; its class is unchecked against measurements; its own record has a doubt", "r²SCAN+rVV10": -3.67}]}]}